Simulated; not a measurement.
{"series": "Bi clusters on W(110)", "what_changes": "the number of atoms", "about": "These values are gathered from the members' own records, and the series may have further members that aren't given here. A pair of members is compared in the methods that have both. The methods disagree on it if two put it in opposite orders, each by more than any stated margin, and it's otherwise too close to tell if one is within that margin. Signs are counted likewise. A percentage is null where the mean size is within the margin. Agreement between methods doesn't show that they're right.", "quantities": [{"quantity": "binding of the last atom, against a lone adatom, in eV", "methods_and_checks": ["Slab DFT in our DFT code, on the lowest flat and heaped clusters that a search with learned potentials and DFT found. Each semilocal method relaxed those, and any hybrid's or VASP's values are single points. A positive binding is a gain. One that breaks or much stretches a bond of the slab counts as reacted, and is used only where no other was found, or where most clusters react. A cluster is heaped if an atom sits on top of others, or stands over 1.2 Å above one and clearly further from the slab, so an upright one counts. Any other is called flat, and can be tilted, puckered or even three-dimensional. Either may be a saddle. This method missed our own marks against measurements. In r²SCAN+rVV10, dimers' binding on metals had a median error of 47% (0.09 eV; always guessing the measured median gives 34%), too strong in 6 of 14, with the right sign in 10 of 11 changes over 0.1 eV. Lone atoms' binding, nearly all on metals, had a median error of 26% (0.53 eV; always guessing the measured median gives 15%), too strong in 21 of 26, with the right sign in 48 of 62 changes over 0.1 eV. Whether the flat cluster of six is the lower gave the observed wetting in 50 of 59 pairs, and wrongly said 'wets' in 9 and 'does not wet' in 0, while guessing that metals alone are wetted gets 50. No nitride, silica or passivated face was among these. The search can miss a form's lowest cluster, and the slab, its mesh or a sheet's cell can be too small. A search of twice the effort from another seed, on 25 random pairs whose surface mostly stays intact, ended over 0.1 eV lower for 8 of 129 structures and as much higher for 1 (by at most 1.2 eV, or 11% of that one's binding against free atoms). It found 6 forms that the first hadn't, and missed 3. With a denser mesh (and a metal one layer thicker) or a wider sheet, the binding per atom of 12 clusters of four against free atoms moved by at most 0.09 eV (2%). Heaped less flat moved by at most 0.11 eV (10% of its mean size), but for one case whose new search missed the lowest heap, by 2.0 eV."], "members": [{"member": "2 atoms", "r²SCAN+rVV10": -0.12, "RPBE": -0.13, "PBEsol": -0.08}, {"member": "3 atoms", "r²SCAN+rVV10": -0.15, "RPBE": -0.17, "PBEsol": -0.12}, {"member": "4 atoms", "note": "Its own record lists doubts.", "r²SCAN+rVV10": -0.16, "RPBE": -0.19, "PBEsol": -0.14}, {"member": "5 atoms", "note": "Its own record lists doubts.", "r²SCAN+rVV10": 0.05, "RPBE": 0.0, "PBEsol": 0.09}, {"member": "6 atoms", "note": "Its own record lists doubts.", "r²SCAN+rVV10": 0.16, "PBEsol": 0.22}], "agreement": {"margin": 0.05, "all methods": {"on_each_member's_sign": {"agree": 4, "disagree": 0, "too_close_to_tell": 1}, "on_each_pair's_order": {"agree": 7, "disagree": 0, "too_close_to_tell": 3}}, "PBEsol against r²SCAN+rVV10": {"on_each_member's_sign": {"agree": 4, "disagree": 0, "too_close_to_tell": 1}, "on_each_pair's_order": {"agree": 7, "disagree": 0, "too_close_to_tell": 3}, "mean_difference": 0.038, "mean_absolute_difference_as_percent_of_the_mean_size": 29.7, "mean_absolute_difference_in_changes_between_members_as_percent_of_their_mean_size": 10.7}, "RPBE against r²SCAN+rVV10": {"on_each_member's_sign": {"agree": 3, "disagree": 0, "too_close_to_tell": 1}, "on_each_pair's_order": {"agree": 3, "disagree": 0, "too_close_to_tell": 3}, "mean_difference": -0.0275, "mean_absolute_difference_as_percent_of_the_mean_size": 22.9, "mean_absolute_difference_in_changes_between_members_as_percent_of_their_mean_size": 19.7}}}]}